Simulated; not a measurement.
{"reaction": "MoO2I2 + NH3 → MoO(NH2)(OH)I2", "what": "Addition in the gas: the H–NH2 bond of NH3 adds across Mo=O, with NH2 going to Mo.", "about": "One reaction of two uncharged molecules in the gas. The first is a precursor for atomic layer or chemical vapour deposition, a fragment of one or the product of its earlier exchanges, and the other a co-reactant, etchant, by-product or radical that it may meet. Such reactions run where doses overlap, and are only analogues of those on a surface. The reaction was listed by rule, so the same pair may react faster in another way, and its molecules may never have been made. Each is taken as a monomer, though some, such as BH3 and many of Al's, dimerise. Formulas show which atoms are joined, and no multiple bonds.", "method": {"program": "PySCF 2.15.1, in Gaussian basis sets with density fitting. Elements beyond Kr have scalar-relativistic core potentials, and lighter ones no relativity.", "search": "The learned potential OrbMol-v2 searched each molecule's shapes, conformers and spins. It sought the path from random guesses with the bonds half made, and by drawing the free molecules together, and followed each saddle down on both sides. Isomers of one complex are taken to interconvert freely.", "structures": "The lowest few forms of each molecule and the lowest path's saddles were relaxed in ωB97X-D3(BJ), in def2-TZVP with def2-SVP on C and H. So were that path's intermediates, and the reactants' complex and the deepest one where the potential binds them by over 34 kJ/mol, in one whole spin. That functional also gave the harmonic vibrations (by finite differences), the dipoles, the Mayer bond orders and the Hirshfeld charges, whose free atoms are spherical, spin-restricted Hartree–Fock ones.", "energies": "Single points on those structures in def2-TZVPD, with no counterpoise correction. ωB97M-V is the main method, and each molecule has the spin that is lowest in it. Open shells are unrestricted, and so is a singlet saddle, pair's complex or molecule with a partly filled d shell, where ωB97X-D3(BJ) finds that lower. Those states were tested for stability only in that functional, from which the others start. The d⁰ molecules of Cr, Ru and Os were tested too, unless a doubt says otherwise, but are taken as open shells only where all four functionals prefer that by 8 kJ/mol or more, since exact exchange favours it. Other singlet molecules are restricted and untested. r²SCAN has no exact exchange, and usually puts barriers too low. Spin–orbit coupling is left out, but for the levels of free O, OH and halogen atoms, which are from separate first-order PBE0 runs in our DFT code.", "CCSD(T)": "On restricted Hartree–Fock orbitals with a frozen core, in def2-TZVPP, plus MP2's change on going to def2-QZVPP. It isn't extrapolated to a complete basis. Transition metals' outer s and p shells, and the d shells of Ga to Br and In to I, are correlated in these valence bases with no counterpoise correction, which overbinds their saddles and complexes (by up to 26 kJ/mol, or 39%, in a few tests in MP2).", "thermal_terms": "Ideal gases at 1 bar, of rigid rotors with unscaled harmonic vibrations, each in one conformer. The entropy of modes under about 100 cm⁻¹ is damped by Grimme's formula. All the methods share these terms.", "rates": "Transition-state theory from the free reactants over each saddle, with Eckart's tunnelling. That is in series with their meeting, as hard spheres 5 Å across, and with the products' parting, by detailed balance with such a meeting (or for a single product, with its falling apart at kT/h). They're forward rates, in the limit of high pressure, with any complex in a steady state. An error of 10 kJ/mol changes one eightfold at 300 °C. The shared entropies' error can be tenfold too, and isn't in the spread."}, "known_errors": ["Against measurements on small molecules, ωB97M-V missed three of our five marks. Its reaction enthalpies are off by 7 kJ/mol on average (8%) in 27 cases with no transition metal, which passed, and by 20 (24%) in 14 with one, which missed. Its 16 rates of abstraction are off threefold on average, which passed. Its 12 other rates are off twentyfold, and their changes between like cases by 106%, which missed. The worst are its only two of transition metals: Ti(NMe2)4 with NH3 is ten million times too slow, for no known reason, and Fe(CO)4 with H2, which changes spin, 20,000 times too fast. Its 20 activation energies are off by 7 kJ/mol (42%), which missed. In that order CCSD(T), which lacks that Ti case, is off by 6%, 16%, elevenfold, eightfold and 21%. Four more cases have no calculated rate. Nearly all the rates are of silanes and germanes, and none is of Mo, W, Ru, Rh or Ir, nor of an exchange between centres, a silylation, an addition to an oxo or a transfer of O.", "In 47 random cases with a rate, most of them small, a separate search from other random starts gave one over ten times higher in 1 (2%), by 300,000 times, and over ten times lower in 2.", "DFT refines only the potential's lowest saddle for a stage, unless that fails. "], "molecules": {"MoO2I2": {"spin": "singlet", "charges_e": ["Mo +0.75"], "dipole_D": 1.74, "symmetry_number": 2}, "NH3": {"spin": "singlet", "reacting_bonds": ["H–N 1.01 Å, order 1.00"], "dipole_D": 1.7, "symmetry_number": 3}, "MoO(NH2)(OH)I2": {"spin": "singlet", "reacting_bonds": ["Mo–N 1.91 Å, order 1.29", "H–O 0.96 Å, order 0.94"], "charges_e": ["Mo +0.78"], "dipole_D": 2.36, "symmetry_number": 1}}, "the_parted_bond_in_the_product": "H–N 4.20 Å, order 0.00", "reaction_enthalpy_at_298_K_kJ_mol": {"ωB97M-V": 20.1, "PW6B95-D3(BJ)": 21.9, "PBE0-D3(BJ)": 16.1, "r²SCAN-D4": 17.6, "CCSD(T)": 30.9, "range": "14.8 kJ/mol, 69% of their mean size", "signs": "agree"}, "of_which_zero_point_kJ_mol": 6.0, "reaction_entropy_at_298_K_J_mol_K": -140.9, "ωB97M-V_reaction_free_energy_at_1_bar_kJ_mol": {"100 °C": 72.8, "200 °C": 86.6, "300 °C": 100.2, "400 °C": 113.4}, "paths": [{"whole_spin": "singlet", "tries": 192, "path": "The lowest found. A lower one may exist.", "stages": [{"saddle_between": "the reactants' complex and the product, by descents in DFT", "imaginary_mode_cm-1": "1139i", "enthalpy_over_the_free_reactants_at_298_K_kJ_mol": {"ωB97M-V": 98.0, "PW6B95-D3(BJ)": 95.0, "PBE0-D3(BJ)": 84.7, "r²SCAN-D4": 83.4, "CCSD(T)": 103.0, "range": "19.6 kJ/mol, 21% of their mean size", "signs": "agree"}, "of_which_zero_point_kJ_mol": -1.4, "entropy_at_298_K_J_mol_K": -150.9, "parting": ["H–N 1.43 Å, order 0.29"], "forming": ["Mo–N 2.16 Å, order 0.81", "H–O 1.11 Å, order 0.61"], "charge_on_the_first_reactants_atoms_e": -0.04, "structure_Å": "Mo 0.00 0.00 0.00; I -1.34 1.87 -1.32; I -1.90 -1.73 -0.26; O 1.44 -1.08 -0.03; O -0.06 0.63 1.51; N 1.56 0.83 -1.24; H 2.13 1.48 -0.70; H 1.91 -0.50 -0.86; H 1.28 1.31 -2.08"}], "lowest_complexes_found": [{"what": "the reactants' complex", "enthalpy_over_the_free_reactants_at_298_K_kJ_mol": {"ωB97M-V": -65.0, "PW6B95-D3(BJ)": -56.6, "PBE0-D3(BJ)": -60.4, "r²SCAN-D4": -55.3, "range": "9.7 kJ/mol, 16% of their mean size", "signs": "agree"}, "entropy_at_298_K_J_mol_K": -141.0, "parting": ["H–N 1.02 Å, order 0.96"], "forming": ["Mo–N 2.39 Å, order 0.36", "H–O 3.06 Å, order 0.00"], "charge_on_the_first_reactants_atoms_e": -0.2}]}], "rates": {"°C": [100, 200, 300, 400], "log10_rate_constant_cm3_per_molecule_and_s": {"ωB97M-V": [-27.6, -24.7, -22.8, -21.3], "PW6B95-D3(BJ)": [-27.2, -24.4, -22.5, -21.1], "PBE0-D3(BJ)": [-25.8, -23.3, -21.6, -20.3], "r²SCAN-D4": [-25.6, -23.1, -21.4, -20.2], "CCSD(T)": [-28.3, -25.3, -23.2, -21.7], "range": [2.7, 2.2, 1.8, 1.5]}, "ωB97M-V_log10_chance_per_collision": [-18.4, -15.5, -13.6, -12.2], "ωB97M-V_limited_at_300_°C_by": "a saddle", "ωB97M-V_tunnelling_factor_at_the_highest_saddle": [2.6, 1.7, 1.5, 1.3]}, "doubts": ["A single product has to lose its energy in collisions, so at a reactor's low pressure the rate can be far lower, or the product may fall apart in another way."], "run_times": ["search over shapes, conformers and spins, with the learned potential OrbMol-v2, 3 runs (4 to 9 atoms): 12 to 37 s each on 4 vCPUs (AMD EPYC).", "ωB97X-D3(BJ) relaxations and vibrations, and single points in four functionals, in PySCF, 2 runs (5 to 9 atoms): 438 to 1,628 s each on 8 vCPUs (AMD EPYC).", "ωB97X-D3(BJ) relaxations and vibrations, and single points in four functionals, in PySCF (4 atoms): 16 s on 4 vCPUs (AMD EPYC).", "search for a reaction's path, with the learned potential OrbMol-v2, 2 runs (9 atoms): 174 to 416 s each on 16 vCPUs (AMD EPYC).", "ωB97X-D3(BJ) saddle search and vibrations, and single points in four functionals, in PySCF (9 atoms): 1,419 s on 8 vCPUs (AMD EPYC).", "ωB97X-D3(BJ) relaxation of a complex, its vibrations, and single points in four functionals, in PySCF (9 atoms): 827 s on 8 vCPUs (AMD EPYC).", "CCSD(T) in a triple-zeta basis, and MP2 in that and a quadruple-zeta one, in PySCF, 2 runs (9 atoms): 1,482 to 2,031 s each on 16 vCPUs (AMD EPYC, Intel Xeon).", "CCSD(T) in a triple-zeta basis, and MP2 in that and a quadruple-zeta one, in PySCF (5 atoms): 1,362 s on 8 vCPUs (AMD EPYC).", "CCSD(T) in a triple-zeta basis, and MP2 in that and a quadruple-zeta one, in PySCF (4 atoms): 8 s on 4 vCPUs (AMD EPYC)."]}